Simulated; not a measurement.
{"series": "Grain boundaries in Si (diamond): symmetric tilt about [001]", "what_changes": "the tilt angle, which is 0° on (100)", "about": "These values are gathered from the members' own records, and the series may have further members that aren't given here. A pair of members is compared in the methods that have both. The methods disagree on it if two put it in opposite orders, each by more than any stated margin, and it's otherwise too close to tell if one is within that margin. Signs are counted likewise. A percentage is null where the mean size is within the margin. Agreement between methods doesn't show that they're right.", "quantities": [{"quantity": "the boundary's energy, in J/m²", "methods_and_checks": [{"for": ["14.2°, Σ65 (810)[001] symmetric tilt boundary", "16.3°, Σ25 (710)[001] symmetric tilt boundary", "18.9°, Σ37 (610)[001] symmetric tilt boundary", "22.6°, Σ13 (510)[001] symmetric tilt boundary", "28.1°, Σ17 (410)[001] symmetric tilt boundary", "36.9°, Σ5 (310)[001] symmetric tilt boundary", "43.6°, Σ29 (520)[001] symmetric tilt boundary", "46.4°, Σ29 (730)[001] symmetric tilt boundary", "53.1°, Σ5 (210)[001] symmetric tilt boundary", "59.5°, Σ65 (740)[001] symmetric tilt boundary", "61.9°, Σ17 (530)[001] symmetric tilt boundary", "67.4°, Σ13 (320)[001] symmetric tilt boundary", "73.7°, Σ25 (430)[001] symmetric tilt boundary", "77.3°, Σ41 (540)[001] symmetric tilt boundary", "79.6°, Σ61 (650)[001] symmetric tilt boundary"], "about": "DFT at 0 K in the DFT code, on the lowest form that a search with potentials found, but for any that was set aside. r²SCAN relaxed it, and HSE06 and PBEsol are single points, scaled to their own bulk volumes. The parted faces keep the boundary's repeat, with no larger reconstruction, and may keep part of the boundary. A larger repeat or a further search may find a weaker cut. Our energies of semiconductors' boundaries have no lab check, as we found no usable measurement in Si or Ge."}, {"for": ["31.9°, Σ53 (720)[001] symmetric tilt boundary"], "about": "DFT at 0 K in the DFT code, on the lowest form that a search with potentials found, but for any that was set aside. r²SCAN relaxed it, and HSE06 and PBEsol are single points, scaled to their own bulk volumes. The parted faces keep the boundary's repeat, or a small multiple of it, with no larger reconstruction, and may keep part of the boundary. A larger repeat or a further search may find a weaker cut. Our energies of semiconductors' boundaries have no lab check, as we found no usable measurement in Si or Ge."}], "members": [{"member": "14.2°, Σ65 (810)[001] symmetric tilt boundary", "r²SCAN": 0.723, "HSE06": 0.713, "PBEsol": 0.613}, {"member": "16.3°, Σ25 (710)[001] symmetric tilt boundary", "r²SCAN": 0.747, "HSE06": 0.738, "PBEsol": 0.632}, {"member": "18.9°, Σ37 (610)[001] symmetric tilt boundary", "r²SCAN": 0.746, "HSE06": 0.737, "PBEsol": 0.628}, {"member": "22.6°, Σ13 (510)[001] symmetric tilt boundary", "note": "Few or none of the search's random starts led straight to this form, so a lower one may well exist. ", "r²SCAN": 0.705, "HSE06": 0.701, "PBEsol": 0.583}, {"member": "28.1°, Σ17 (410)[001] symmetric tilt boundary", "r²SCAN": 0.677, "HSE06": 0.665, "PBEsol": 0.564}, {"member": "31.9°, Σ53 (720)[001] symmetric tilt boundary", "r²SCAN": 0.62, "HSE06": 0.613, "PBEsol": 0.515}, {"member": "36.9°, Σ5 (310)[001] symmetric tilt boundary", "r²SCAN": 0.402, "HSE06": 0.402, "PBEsol": 0.319}, {"member": "43.6°, Σ29 (520)[001] symmetric tilt boundary", "r²SCAN": 0.54, "HSE06": 0.529, "PBEsol": 0.44}, {"member": "46.4°, Σ29 (730)[001] symmetric tilt boundary", "r²SCAN": 0.561, "HSE06": 0.55, "PBEsol": 0.461}, {"member": "53.1°, Σ5 (210)[001] symmetric tilt boundary", "r²SCAN": 0.424, "HSE06": 0.404, "PBEsol": 0.338}, {"member": "59.5°, Σ65 (740)[001] symmetric tilt boundary", "r²SCAN": 0.657, "HSE06": 0.648, "PBEsol": 0.553}, {"member": "61.9°, Σ17 (530)[001] symmetric tilt boundary", "r²SCAN": 0.644, "HSE06": 0.638, "PBEsol": 0.538}, {"member": "67.4°, Σ13 (320)[001] symmetric tilt boundary", "r²SCAN": 0.652, "HSE06": 0.641, "PBEsol": 0.55}, {"member": "73.7°, Σ25 (430)[001] symmetric tilt boundary", "note": "The grains are distorted even in their middles (an atom's neighbours lie up to 0.15 Å from their places), so the two boundaries interact. ", "r²SCAN": 0.67, "HSE06": 0.666, "PBEsol": 0.576}, {"member": "77.3°, Σ41 (540)[001] symmetric tilt boundary", "note": "The grains are distorted even in their middles (an atom's neighbours lie up to 0.21 Å from their places), so the two boundaries interact. ", "r²SCAN": 0.626, "HSE06": 0.624, "PBEsol": 0.542}, {"member": "79.6°, Σ61 (650)[001] symmetric tilt boundary", "note": "On average its cut runs about 2 Å to one side of the boundary's plane, so one face may keep most or all of the boundary. The grains are distorted even in their middles (an atom's neighbours lie up to 0.21 Å from their places), so the two boundaries interact. ", "r²SCAN": 0.597, "HSE06": 0.595, "PBEsol": 0.521}], "agreement": {"margin": 0.02, "all methods": {"on_each_member's_sign": {"agree": 16, "disagree": 0}, "on_each_pair's_order": {"agree": 99, "disagree": 0, "too_close_to_tell": 21}}, "HSE06 against r²SCAN": {"on_each_member's_sign": {"agree": 16, "disagree": 0}, "on_each_pair's_order": {"agree": 106, "disagree": 0, "too_close_to_tell": 14}, "mean_difference": -0.00794, "mean_absolute_difference_as_percent_of_the_mean_size": 1.3, "mean_absolute_difference_in_changes_between_members_as_percent_of_their_mean_size": 4.9}, "PBEsol against r²SCAN": {"on_each_member's_sign": {"agree": 16, "disagree": 0}, "on_each_pair's_order": {"agree": 99, "disagree": 0, "too_close_to_tell": 21}, "mean_difference": -0.101, "mean_absolute_difference_as_percent_of_the_mean_size": 16.2, "mean_absolute_difference_in_changes_between_members_as_percent_of_their_mean_size": 13.9}}}, {"quantity": "the work of separation, in J/m²", "methods_and_checks": [{"for": ["14.2°, Σ65 (810)[001] symmetric tilt boundary", "16.3°, Σ25 (710)[001] symmetric tilt boundary", "18.9°, Σ37 (610)[001] symmetric tilt boundary", "22.6°, Σ13 (510)[001] symmetric tilt boundary", "28.1°, Σ17 (410)[001] symmetric tilt boundary", "36.9°, Σ5 (310)[001] symmetric tilt boundary", "43.6°, Σ29 (520)[001] symmetric tilt boundary", "46.4°, Σ29 (730)[001] symmetric tilt boundary", "53.1°, Σ5 (210)[001] symmetric tilt boundary", "59.5°, Σ65 (740)[001] symmetric tilt boundary", "61.9°, Σ17 (530)[001] symmetric tilt boundary", "67.4°, Σ13 (320)[001] symmetric tilt boundary", "73.7°, Σ25 (430)[001] symmetric tilt boundary", "77.3°, Σ41 (540)[001] symmetric tilt boundary", "79.6°, Σ61 (650)[001] symmetric tilt boundary"], "about": "DFT at 0 K in the DFT code, on the lowest form that a search with potentials found, but for any that was set aside. r²SCAN relaxed it, and HSE06 and PBEsol are single points, scaled to their own bulk volumes. The parted faces keep the boundary's repeat, with no larger reconstruction, and may keep part of the boundary. A larger repeat or a further search may find a weaker cut. Our energies of semiconductors' boundaries have no lab check, as we found no usable measurement in Si or Ge."}, {"for": ["31.9°, Σ53 (720)[001] symmetric tilt boundary"], "about": "DFT at 0 K in the DFT code, on the lowest form that a search with potentials found, but for any that was set aside. r²SCAN relaxed it, and HSE06 and PBEsol are single points, scaled to their own bulk volumes. The parted faces keep the boundary's repeat, or a small multiple of it, with no larger reconstruction, and may keep part of the boundary. A larger repeat or a further search may find a weaker cut. Our energies of semiconductors' boundaries have no lab check, as we found no usable measurement in Si or Ge."}], "members": [{"member": "14.2°, Σ65 (810)[001] symmetric tilt boundary", "r²SCAN": 2.54, "HSE06": 2.56, "PBEsol": 2.47}, {"member": "16.3°, Σ25 (710)[001] symmetric tilt boundary", "r²SCAN": 2.37, "HSE06": 2.37, "PBEsol": 2.29}, {"member": "18.9°, Σ37 (610)[001] symmetric tilt boundary", "r²SCAN": 2.38, "HSE06": 2.39, "PBEsol": 2.3}, {"member": "22.6°, Σ13 (510)[001] symmetric tilt boundary", "note": "Few or none of the search's random starts led straight to this form, so a lower one may well exist. ", "r²SCAN": 2.78, "HSE06": 2.81, "PBEsol": 2.68}, {"member": "28.1°, Σ17 (410)[001] symmetric tilt boundary", "r²SCAN": 2.43, "HSE06": 2.43, "PBEsol": 2.29}, {"member": "31.9°, Σ53 (720)[001] symmetric tilt boundary", "r²SCAN": 2.54, "HSE06": 2.56, "PBEsol": 2.4}, {"member": "36.9°, Σ5 (310)[001] symmetric tilt boundary", "r²SCAN": 2.89, "HSE06": 2.88, "PBEsol": 2.73}, {"member": "43.6°, Σ29 (520)[001] symmetric tilt boundary", "r²SCAN": 2.72, "HSE06": 2.71, "PBEsol": 2.56}, {"member": "46.4°, Σ29 (730)[001] symmetric tilt boundary", "r²SCAN": 2.68, "HSE06": 2.71, "PBEsol": 2.6}, {"member": "53.1°, Σ5 (210)[001] symmetric tilt boundary", "r²SCAN": 2.96, "HSE06": 2.96, "PBEsol": 2.79}, {"member": "59.5°, Σ65 (740)[001] symmetric tilt boundary", "r²SCAN": 2.62, "HSE06": 2.65, "PBEsol": 2.52}, {"member": "61.9°, Σ17 (530)[001] symmetric tilt boundary", "r²SCAN": 2.62, "HSE06": 2.66, "PBEsol": 2.55}, {"member": "67.4°, Σ13 (320)[001] symmetric tilt boundary", "r²SCAN": 2.67, "HSE06": 2.68, "PBEsol": 2.52}, {"member": "73.7°, Σ25 (430)[001] symmetric tilt boundary", "note": "The grains are distorted even in their middles (an atom's neighbours lie up to 0.15 Å from their places), so the two boundaries interact. ", "r²SCAN": 2.69, "HSE06": 2.7, "PBEsol": 2.55}, {"member": "77.3°, Σ41 (540)[001] symmetric tilt boundary", "note": "The grains are distorted even in their middles (an atom's neighbours lie up to 0.21 Å from their places), so the two boundaries interact. ", "r²SCAN": 2.75, "HSE06": 2.76, "PBEsol": 2.6}, {"member": "79.6°, Σ61 (650)[001] symmetric tilt boundary", "note": "On average its cut runs about 2 Å to one side of the boundary's plane, so one face may keep most or all of the boundary. The grains are distorted even in their middles (an atom's neighbours lie up to 0.21 Å from their places), so the two boundaries interact. ", "r²SCAN": 2.86, "HSE06": 2.88, "PBEsol": 2.69}], "agreement": {"margin": 0.04, "all methods": {"on_each_member's_sign": {"agree": 16, "disagree": 0}, "on_each_pair's_order": {"agree": 98, "disagree": 0, "too_close_to_tell": 22}}, "HSE06 against r²SCAN": {"on_each_member's_sign": {"agree": 16, "disagree": 0}, "on_each_pair's_order": {"agree": 104, "disagree": 0, "too_close_to_tell": 16}, "mean_difference": 0.0131, "mean_absolute_difference_as_percent_of_the_mean_size": 0.6, "mean_absolute_difference_in_changes_between_members_as_percent_of_their_mean_size": 8.5}, "PBEsol against r²SCAN": {"on_each_member's_sign": {"agree": 16, "disagree": 0}, "on_each_pair's_order": {"agree": 98, "disagree": 0, "too_close_to_tell": 22}, "mean_difference": -0.123, "mean_absolute_difference_as_percent_of_the_mean_size": 4.6, "mean_absolute_difference_in_changes_between_members_as_percent_of_their_mean_size": 21.4}}}, {"quantity": "the excess volume, in Å³/Å²", "methods_and_checks": [{"for": ["14.2°, Σ65 (810)[001] symmetric tilt boundary", "16.3°, Σ25 (710)[001] symmetric tilt boundary", "18.9°, Σ37 (610)[001] symmetric tilt boundary", "22.6°, Σ13 (510)[001] symmetric tilt boundary", "28.1°, Σ17 (410)[001] symmetric tilt boundary", "36.9°, Σ5 (310)[001] symmetric tilt boundary", "43.6°, Σ29 (520)[001] symmetric tilt boundary", "46.4°, Σ29 (730)[001] symmetric tilt boundary", "53.1°, Σ5 (210)[001] symmetric tilt boundary", "59.5°, Σ65 (740)[001] symmetric tilt boundary", "61.9°, Σ17 (530)[001] symmetric tilt boundary", "67.4°, Σ13 (320)[001] symmetric tilt boundary", "73.7°, Σ25 (430)[001] symmetric tilt boundary", "77.3°, Σ41 (540)[001] symmetric tilt boundary", "79.6°, Σ61 (650)[001] symmetric tilt boundary"], "about": "DFT at 0 K in the DFT code, on the lowest form that a search with potentials found, but for any that was set aside. r²SCAN relaxed it, and HSE06 and PBEsol are single points, scaled to their own bulk volumes. The parted faces keep the boundary's repeat, with no larger reconstruction, and may keep part of the boundary. A larger repeat or a further search may find a weaker cut. Our energies of semiconductors' boundaries have no lab check, as we found no usable measurement in Si or Ge."}, {"for": ["31.9°, Σ53 (720)[001] symmetric tilt boundary"], "about": "DFT at 0 K in the DFT code, on the lowest form that a search with potentials found, but for any that was set aside. r²SCAN relaxed it, and HSE06 and PBEsol are single points, scaled to their own bulk volumes. The parted faces keep the boundary's repeat, or a small multiple of it, with no larger reconstruction, and may keep part of the boundary. A larger repeat or a further search may find a weaker cut. Our energies of semiconductors' boundaries have no lab check, as we found no usable measurement in Si or Ge."}], "members": [{"member": "14.2°, Σ65 (810)[001] symmetric tilt boundary", "r²SCAN": 0.1}, {"member": "16.3°, Σ25 (710)[001] symmetric tilt boundary", "r²SCAN": 0.27}, {"member": "18.9°, Σ37 (610)[001] symmetric tilt boundary", "r²SCAN": 0.26}, {"member": "22.6°, Σ13 (510)[001] symmetric tilt boundary", "note": "Few or none of the search's random starts led straight to this form, so a lower one may well exist. ", "r²SCAN": 0.25}, {"member": "28.1°, Σ17 (410)[001] symmetric tilt boundary", "r²SCAN": 0.08}, {"member": "31.9°, Σ53 (720)[001] symmetric tilt boundary", "r²SCAN": 0.11}, {"member": "36.9°, Σ5 (310)[001] symmetric tilt boundary", "r²SCAN": 0.14}, {"member": "43.6°, Σ29 (520)[001] symmetric tilt boundary", "r²SCAN": 0.09}, {"member": "46.4°, Σ29 (730)[001] symmetric tilt boundary", "r²SCAN": 0.08}, {"member": "53.1°, Σ5 (210)[001] symmetric tilt boundary", "r²SCAN": 0.03}, {"member": "59.5°, Σ65 (740)[001] symmetric tilt boundary", "r²SCAN": 0.03}, {"member": "61.9°, Σ17 (530)[001] symmetric tilt boundary", "r²SCAN": 0.01}, {"member": "67.4°, Σ13 (320)[001] symmetric tilt boundary", "r²SCAN": 0.0}, {"member": "73.7°, Σ25 (430)[001] symmetric tilt boundary", "note": "The grains are distorted even in their middles (an atom's neighbours lie up to 0.15 Å from their places), so the two boundaries interact. ", "r²SCAN": -0.02}, {"member": "77.3°, Σ41 (540)[001] symmetric tilt boundary", "note": "The grains are distorted even in their middles (an atom's neighbours lie up to 0.21 Å from their places), so the two boundaries interact. ", "r²SCAN": -0.02}, {"member": "79.6°, Σ61 (650)[001] symmetric tilt boundary", "note": "On average its cut runs about 2 Å to one side of the boundary's plane, so one face may keep most or all of the boundary. The grains are distorted even in their middles (an atom's neighbours lie up to 0.21 Å from their places), so the two boundaries interact. ", "r²SCAN": -0.02}]}]}